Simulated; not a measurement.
{"formula": "SrGe6N8", "space_group": "Imm2", "property": "infrared spectrum", "method": {"name": "r²SCAN, from the harmonic vibrations at Γ and the Born charges", "program": "dft", "known_error": "In our tests of r²SCAN on 200 measured infrared and Raman lines of 41 crystals, half of the frequencies were within 1.6% and nine in ten within 7%, soft ones worst, but no intensity was compared with a measurement."}, "notes": ["By symmetry, the optical modes are 9A2, seen in Raman spectra alone; and 12A1 + 10B1 + 11B2, seen in both Raman and infrared spectra.", "Only a few kinds of bond are examined in naming a mode's motion, so it may also stretch others.", "The lines are at their harmonic, transverse frequencies. Stability away from Γ wasn't calculated. Intensities are areas, averaged over directions and for a mole of the formula as it's written. A relative one has the largest as 100, and is null where symmetry forbids the line. Brackets give the direction of the field that is absorbed. Only the main shares of the kinetic energy are given.", "The remaining notes are on the crystal's structure and ground state.", "The gap in r²SCAN is typically 20 to 30% too narrow, by our tests."], "caution": "Some of these results are doubtful; see the notes after them.", "values": {"infrared_active_lines": 33, "strongest_line_cm-1": 724, "its_intensity_km_per_mol": 3564, "total_intensity_km_per_mol": 14818, "highest_polar_longitudinal_frequency_cm-1": 923, "lines": [{"frequency_cm-1": 55, "symmetry": "B1 (∥ a)", "relative_intensity": 5, "raman_active": true, "kinetic_energy": "Sr 82%"}, {"frequency_cm-1": 64, "symmetry": "B2 (∥ b)", "relative_intensity": 3, "raman_active": true, "kinetic_energy": "Sr 84%"}, {"frequency_cm-1": 80, "symmetry": "A1 (∥ c)", "relative_intensity": 3, "raman_active": true, "kinetic_energy": "Sr 84%"}, {"frequency_cm-1": 168, "symmetry": "B2 (∥ b)", "relative_intensity": 3, "raman_active": true, "kinetic_energy": "Ge 88%"}, {"frequency_cm-1": 168, "symmetry": "A2", "relative_intensity": null, "raman_active": true, "kinetic_energy": "Ge 69%, N 31%"}, {"frequency_cm-1": 169, "symmetry": "A1 (∥ c)", "relative_intensity": 2, "raman_active": true, "kinetic_energy": "N 58%, Ge 41%"}, {"frequency_cm-1": 187, "symmetry": "A2", "relative_intensity": null, "raman_active": true, "kinetic_energy": "Ge 76%, N 24%"}, {"frequency_cm-1": 189, "symmetry": "B2 (∥ b)", "relative_intensity": 0, "raman_active": true, "kinetic_energy": "Ge 90%"}, {"frequency_cm-1": 201, "symmetry": "B1 (∥ a)", "relative_intensity": 3, "raman_active": true, "kinetic_energy": "N 63%, Ge 37%"}, {"frequency_cm-1": 206, "symmetry": "A2", "relative_intensity": null, "raman_active": true, "kinetic_energy": "Ge 91%"}, {"frequency_cm-1": 218, "symmetry": "B1 (∥ a)", "relative_intensity": 3, "raman_active": true, "kinetic_energy": "Ge 56%, N 44%"}, {"frequency_cm-1": 221, "symmetry": "A2", "relative_intensity": null, "raman_active": true, "kinetic_energy": "Ge 69%, N 31%"}, {"frequency_cm-1": 232, "symmetry": "A1 (∥ c)", "relative_intensity": 0, "raman_active": true, "kinetic_energy": "Ge 74%, N 26%"}, {"frequency_cm-1": 277, "symmetry": "B2 (∥ b)", "relative_intensity": 6, "raman_active": true, "kinetic_energy": "Ge 68%, N 32%"}, {"frequency_cm-1": 281, "symmetry": "B1 (∥ a)", "relative_intensity": 5, "raman_active": true, "kinetic_energy": "Ge 60%, N 39%"}, {"frequency_cm-1": 283, "symmetry": "A1 (∥ c)", "relative_intensity": 3, "raman_active": true, "kinetic_energy": "N 53%, Ge 46%"}, {"frequency_cm-1": 287, "symmetry": "B1 (∥ a)", "relative_intensity": 0, "raman_active": true, "kinetic_energy": "Ge 70%, N 29%"}, {"frequency_cm-1": 305, "symmetry": "A1 (∥ c)", "relative_intensity": 1, "raman_active": true, "kinetic_energy": "Ge 78%, N 22%"}, {"frequency_cm-1": 318, "symmetry": "B2 (∥ b)", "relative_intensity": 0, "raman_active": true, "kinetic_energy": "N 79%, Ge 21%"}, {"frequency_cm-1": 330, "symmetry": "A2", "relative_intensity": null, "raman_active": true, "kinetic_energy": "Ge 64%, N 36%"}, {"frequency_cm-1": 339, "symmetry": "A1 (∥ c)", "relative_intensity": 6, "raman_active": true, "kinetic_energy": "N 76%, Ge 23%"}, {"frequency_cm-1": 354, "symmetry": "B2 (∥ b)", "relative_intensity": 9, "raman_active": true, "kinetic_energy": "Ge 76%, N 24%"}, {"frequency_cm-1": 356, "symmetry": "A1 (∥ c)", "relative_intensity": 7, "raman_active": true, "kinetic_energy": "Ge 77%, N 22%"}, {"frequency_cm-1": 401, "symmetry": "B1 (∥ a)", "relative_intensity": 2, "raman_active": true, "kinetic_energy": "Ge 59%, N 39%"}, {"frequency_cm-1": 417, "symmetry": "A1 (∥ c)", "relative_intensity": 2, "raman_active": true, "kinetic_energy": "N 60%, Ge 40%"}, {"frequency_cm-1": 419, "symmetry": "B2 (∥ b)", "relative_intensity": 21, "raman_active": true, "kinetic_energy": "Ge 50%, N 50%"}, {"frequency_cm-1": 583, "symmetry": "B1 (∥ a)", "relative_intensity": 20, "raman_active": true, "kinetic_energy": "N 81%, Ge 19%"}, {"frequency_cm-1": 608, "symmetry": "A1 (∥ c)", "relative_intensity": 9, "raman_active": true, "kinetic_energy": "N 81%, Ge 19%"}, {"frequency_cm-1": 679, "symmetry": "B2 (∥ b)", "relative_intensity": 27, "raman_active": true, "kinetic_energy": "N 90%", "motion": "stretches Ge–N"}, {"frequency_cm-1": 695, "symmetry": "A1 (∥ c)", "relative_intensity": 90, "raman_active": true, "kinetic_energy": "N 86%", "motion": "stretches Ge–N"}, {"frequency_cm-1": 724, "symmetry": "B1 (∥ a)", "relative_intensity": 100, "raman_active": true, "kinetic_energy": "N 89%", "motion": "stretches Ge–N"}, {"frequency_cm-1": 730, "symmetry": "A2", "relative_intensity": null, "raman_active": true, "kinetic_energy": "N 91%", "motion": "stretches Ge–N"}, {"frequency_cm-1": 738, "symmetry": "A2", "relative_intensity": null, "raman_active": true, "kinetic_energy": "N 94%", "motion": "stretches Ge–N"}, {"frequency_cm-1": 767, "symmetry": "A1 (∥ c)", "relative_intensity": 10, "raman_active": true, "kinetic_energy": "N 96%", "motion": "stretches Ge–N"}, {"frequency_cm-1": 796, "symmetry": "B2 (∥ b)", "relative_intensity": 53, "raman_active": true, "kinetic_energy": "N 92%", "motion": "stretches Ge–N"}, {"frequency_cm-1": 798, "symmetry": "B1 (∥ a)", "relative_intensity": 0, "raman_active": true, "kinetic_energy": "N 95%", "motion": "stretches Ge–N"}, {"frequency_cm-1": 812, "symmetry": "A2", "relative_intensity": null, "raman_active": true, "kinetic_energy": "N 91%", "motion": "stretches Ge–N"}, {"frequency_cm-1": 815, "symmetry": "B2 (∥ b)", "relative_intensity": 5, "raman_active": true, "kinetic_energy": "N 97%", "motion": "stretches Ge–N"}, {"frequency_cm-1": 832, "symmetry": "B1 (∥ a)", "relative_intensity": 0, "raman_active": true, "kinetic_energy": "N 96%", "motion": "stretches Ge–N"}, {"frequency_cm-1": 834, "symmetry": "A1 (∥ c)", "relative_intensity": 0, "raman_active": true, "kinetic_energy": "N 95%", "motion": "stretches Ge–N"}, {"frequency_cm-1": 872, "symmetry": "B2 (∥ b)", "relative_intensity": 17, "raman_active": true, "kinetic_energy": "N 94%", "motion": "stretches Ge–N"}, {"frequency_cm-1": 901, "symmetry": "A2", "relative_intensity": null, "raman_active": true, "kinetic_energy": "N 94%", "motion": "stretches Ge–N"}]}, "structure": {"cell": {"a": 8.277, "b": 9.698, "c": 5.081}, "sites": [["Sr", "2a", 0, 0, 0], ["Ge", "4d", 0, 0.3754, 0.4875], ["Ge", "8e", 0.2054, 0.3406, -0.0003], ["N", "4c", 0.1989, 0, 0.5889], ["N", "4d", 0, 0.3088, 0.1457], ["N", "8e", 0.1871, 0.3096, 0.6407]], "relaxed_in": "r²SCAN", "starting_structure": "a guess, made by putting other elements into another crystal's structure, and relaxing or resizing it with learned potentials"}, "ground_state": {"method": "r²SCAN", "program": "dft", "energy_above_hull_meV_per_atom": 0, "magnetic_order": "none"}, "notes_on_the_results": {"notes": ["The second strongest line, at 695 cm⁻¹, is 90% as strong as the strongest, so a small error could make them change places.", "The Born charges, as means over directions and each element's atoms, are 2.72 for Sr, 3.04 for Ge and −2.62 for N. A line's dipole needn't follow from the mean Born charges, since their principal values run from 2.14 to 3.60 for Ge and from −3.50 to −1.61 for N."]}, "run_times": {"this_property": ["r²SCAN DFPT Γ-point phonons, permittivity and Born charges with their ground state (15 atoms, 45 k-points, further k-points of its own for the field's response): 34 s on 16 vCPUs (AMD EPYC)."]}}